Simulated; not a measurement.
{"series": "Adsorption of Hf(NMe2)4 on rutile TiO₂(110)", "what_changes": "how the surface is ended", "about": "These values are gathered from the members' own records, and the series may have further members that aren't given here. A pair of members is compared in the methods that have both. The methods disagree on it if two put it in opposite orders, each by more than any stated margin, and it's otherwise too close to tell if one is within that margin. Signs are counted likewise. A percentage is null where the mean size is within the margin. Agreement between methods doesn't show that they're right.", "quantities": [{"quantity": "adsorption energy, in eV", "methods_and_checks": ["Plane-wave PAW DFT, with one adsorbate in a periodic slab's cell. A learned potential proposed the poses, r²SCAN+rVV10 relaxed the best, and the other functionals took its lowest structure, which they relaxed again on metals and left as it was elsewhere, so another form may be lower in them. Each value is for the lowest structure found in which the adsorbate stays whole, counted from the clean slab and the free adsorbate, and is negative for binding. A member that reacted in every start, or in effect in its lowest structure, is missing. Reactions weren't searched for and no barrier was calculated, so a member with no remark on a lower product may be only metastable too. Members can also differ in their cell, as each one's coverage shows, and unlike surfaces in their slab's thickness and in how fully they're ended."], "members": [{"member": "bare rutile TiO₂(110)", "note": "0.9 per nm²; Hf bonded to the surface's O at 2.17 Å, with 2 Hf–N bonds much stretched; the search also met a lower product of a reaction, at -4.21 eV in r²SCAN+rVV10; its class is unchecked against measurements; its own record has a doubt", "r²SCAN+rVV10": -2.68, "rev-vdW-DF2": -2.1, "RPBE-D3": -2.07, "HSE06-D3": -2.81}, {"member": "chlorinated rutile TiO₂(110), with 2.6 terminal Cl and 2.6 bridging Cl per nm²", "note": "0.9 per nm²; N bonded to the surface's Ti at 2.12 Å, with 1 Hf–N bond much stretched; the search also met a lower product of a reaction, at -2.20 eV in r²SCAN+rVV10; that product may have a partly filled band, so its energy may depend more than usual on the coverage; its class is unchecked against measurements; its own record has a doubt", "r²SCAN+rVV10": -1.48, "rev-vdW-DF2": -1.09, "RPBE-D3": -1.08, "HSE06-D3": -1.26}, {"member": "fluorinated rutile TiO₂(110), with 5.2 terminal F and 5.2 bridging F per nm²", "note": "0.9 per nm²; Hf bonded to the surface's F at 2.08 Å; counted from a metastable form of the clean slab; the search also met a lower product of a reaction, at -4.57 eV in r²SCAN+rVV10; that product may have a partly filled band, so its energy may depend more than usual on the coverage; its class is unchecked against measurements; its own record has a doubt", "r²SCAN+rVV10": -2.85, "rev-vdW-DF2": -2.37, "RPBE-D3": -2.47, "HSE06-D3": -2.17}], "agreement": {"margin": 0.05, "all methods": {"on_each_member's_sign": {"agree": 3, "disagree": 0}, "on_each_pair's_order": {"agree": 2, "disagree": 1}}, "rev-vdW-DF2 against r²SCAN+rVV10": {"on_each_member's_sign": {"agree": 3, "disagree": 0}, "on_each_pair's_order": {"agree": 3, "disagree": 0}, "mean_difference": 0.483, "mean_absolute_difference_as_percent_of_the_mean_size": 20.7, "mean_absolute_difference_in_changes_between_members_as_percent_of_their_mean_size": 13.9}, "RPBE-D3 against r²SCAN+rVV10": {"on_each_member's_sign": {"agree": 3, "disagree": 0}, "on_each_pair's_order": {"agree": 3, "disagree": 0}, "mean_difference": 0.463, "mean_absolute_difference_as_percent_of_the_mean_size": 19.8, "mean_absolute_difference_in_changes_between_members_as_percent_of_their_mean_size": 16.8}, "HSE06-D3 against r²SCAN+rVV10": {"on_each_member's_sign": {"agree": 3, "disagree": 0}, "on_each_pair's_order": {"agree": 2, "disagree": 1}, "mean_difference": 0.257, "mean_absolute_difference_as_percent_of_the_mean_size": 14.7, "mean_absolute_difference_in_changes_between_members_as_percent_of_their_mean_size": 59.1}}}]}